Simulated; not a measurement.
{"material": "P6₃/mmc BN(0001) on Pnnm PtO₂(010)", "family": "junctions of semiconductors and insulators", "design": {"substrate": "PtO2", "film": "BN", "fit": 1}, "method": "One abrupt interface between two stoichiometric slabs in vacuum, at 0 K, with the film strained to the substrate. Indices are on the axes of each space group's standard setting. Each crystal was relaxed beforehand in r²SCAN+rVV10 in VASP. The learned potential PET-MAD ranked its faces and endings, and with D3 chose the arrangement, and but for magnetic metals and some other magnets set the film's thinning and inner displacements and each slab's far face, which DFT holds as they are. r²SCAN+rVV10 in our DFT code (PAW, 480 eV, dipole correction) relaxed up to 6 Å on each side of the interface, and the same atoms of each slab alone, for up to three pairs of endings. The values are those of the pair with the highest work of separation less the cost of its two cuts, which is the potential's less what the bare slabs gain in DFT. Band edges are those of the unstrained bulk crystals in HSE06, plus any spin–orbit shift from r²SCAN in VASP, lined up by the atoms' potentials in each slab's middle, and followed to the interface along any field there.", "check_against_measurements": {"summary": "The valence offsets were compared with published measurements on 103 pairs, whatever face was measured, and the conduction offsets on 40, many of them derived from measured gaps. They were 0.91 and 0.93 eV off (root mean square). Half of the valence offsets were within 0.38 eV, but 19 missed by over 1 eV, and the worst by 3.9 eV. Sorted afterwards, those with a face that is said to be made neutral by a partly filled plane, or with a warning of a field, did no better than predicting no change, and those with a gap of over 6 eV were about 1.2 eV off. The work and the dipole are unchecked. About a fifth of the library was added after this comparison: most of its magnets, ordered alloys and semimetals, every crystal of over 24 atoms, and those with Pr, Nd or a noble gas.", "properties": {"valence offset": {"bar": "missed, with a mean error in a change of 0.92 eV, against a bar of 0.35 and 1.76 for predicting no change", "least_change_taken_as_resolved": "0.95 eV"}, "conduction offset": {"bar": "missed, with a mean error in a change of 0.70 eV, against a bar of 0.35 and 1.42 for predicting no change", "least_change_taken_as_resolved": "0.95 eV"}}}, "warnings": ["Nothing tests how far the two crystals would react in time, or whether this interface could be grown. Other faces, endings or oxygen contents can give very different values."], "caution": "Some of these results are doubtful; see the notes after them.", "substrate": {"formula": "PtO2", "space_group": "Pnnm", "lattice_lengths_A": [4.501, 4.525, 3.154], "face": "(010)", "cells_in_the_ending": 1, "outer_planes_before_relaxing": "O, Pt at 1.1 Å, O₂ at 2.2 Å (the cut goes through a plane of O₂, and leaves it partly filled, with O)", "on_the_relaxed_bare_face": "each element's outermost atom lies at a depth of 0.0 Å for O and 1.1 Å for Pt", "hse06_gap_eV": 2.11, "r2scan_rvv10_gap_without_spin_orbit_coupling_eV": 0.87, "spin_orbit_coupling_included": true, "bare_ionisation_energy_eV": 8.48, "bare_electron_affinity_eV": 6.37}, "film": {"formula": "BN", "space_group": "P6_3/mmc", "lattice_lengths_A": [2.502, 2.502, 6.471], "face": "(0001)", "cells_in_the_ending": 1, "outer_planes_before_relaxing": "BN, BN at 3.2 Å", "on_the_relaxed_bare_face": "each element's outermost atom lies at a depth of 0.0 Å for N and 0.0 Å for B", "note": "The lattice lengths are the unstrained crystal's, and the bare levels the strained film's.", "hse06_gap_eV": 5.52, "r2scan_rvv10_gap_without_spin_orbit_coupling_eV": 4.72, "spin_orbit_coupling_included": false, "bare_ionisation_energy_eV": 6.94, "bare_electron_affinity_eV": 1.43}, "fit": "10 cells of BN(0001) on 4 of PtO₂(010), with [1-100] along [100], in 56.8 Å² and 240 atoms; the film is strained by +3.9% and +0.9% in the plane and +0.5% along its normal", "values": {"valence_offset_eV": 0.35, "conduction_offset_eV": 3.75, "work_of_separation_J_per_m2": 0.34, "shortest_distance_across_A": 2.69, "interface_dipole_eV": -1.19, "alignment": "staggered (type II), with the lower conduction edge in PtO₂ and the higher valence edge in BN"}, "standard_errors": {}, "definitions": {"valence_offset_eV": "The film's valence edge less the substrate's.", "conduction_offset_eV": "The film's conduction edge less the substrate's.", "work_of_separation_J_per_m2": "The energy to part the interface into two relaxed slabs, with the film still strained.", "shortest_distance_across_A": "The shortest distance between an atom of the substrate and one of the film.", "interface_dipole_eV": "How far joining raises the film's levels against the substrate's, from where a common vacuum level puts them."}, "search": ["the learned potential PET-MAD, with D3's dispersion, relaxed 32 placings, and has a work of separation of 0.39 J/m² for this one", "PtO₂ ends, before relaxing and in one cell of its face, in O, Pt at 1.1 Å, O₂ at 2.2 Å (the cut goes through a plane of O₂, and leaves it partly filled, with O)", "BN ends, before relaxing and in one cell of its face, in BN, BN at 3.2 Å"], "other_endings": [], "bonding": "shortest distance across 2.69 Å (B–O, the film's atom first); contacts within 1.17 times their covalent radii and 0.7 Å of both atoms' shortest: none", "structure": {"cell_A": [[0.0, 4.501, 0.0], [-12.617, 0.0, 0.0], [0.0, 0.0, 56.0]], "symbols": "O Pt O O Pt O O Pt O O Pt O O Pt O O Pt O O Pt O O Pt O O Pt O O Pt O O Pt O O Pt O O Pt O O Pt O O Pt O O Pt O O Pt O O Pt O O Pt O O Pt O O Pt O O Pt O O Pt O O Pt O O Pt O O Pt O O Pt O O Pt O O Pt O O Pt O O Pt O O Pt O O Pt O O Pt O O Pt O O Pt O O Pt O O Pt O O Pt O O Pt O B N B N B N B N B N B N B N B N B N B N B N B N B N B N B N B N B N B N B N B N B N B N B N B N B N B N B N B N B N B N B N B N B N B N B N B N B N B N B N B N B N B N B N B N B N B N B N B N B N B N B N B N B N B N B N B N B N B N B N B N", "substrate_atoms": 120, "positions_from_the_learned_potential_A": [[-9.46, 2.66, 7.24], [-7.89, 2.21, 8.33], [-9.47, 1.61, 9.41], [-7.89, 3.91, 9.38], [-9.46, 0.0, 10.55], [-7.89, 0.63, 11.63], [-9.46, 2.89, 11.71], [-7.89, 2.25, 12.79], [-9.46, 1.62, 13.88], [-7.89, 3.87, 13.97], [-9.46, 0.0, 15.05], [-7.89, 0.63, 16.14], [-9.46, 2.88, 16.23], [-7.89, 2.25, 17.32], [-9.46, 1.62, 18.4], [-7.89, 3.87, 18.49], [-9.46, 0.0, 19.58], [-7.89, 0.63, 20.66], [-9.46, 2.88, 20.76], [-7.89, 2.25, 21.84], [-9.46, 1.62, 22.93], [-7.89, 3.87, 23.02], [-9.46, 0.01, 24.1], [-7.89, 0.65, 25.19], [-9.45, 2.89, 25.26], [-7.88, 2.28, 26.38], [-9.46, 1.7, 27.54], [-7.88, 3.87, 27.54], [-9.49, 4.44, 28.6], [-7.88, 0.48, 29.77], [-6.31, 2.66, 7.24], [-4.73, 2.21, 8.33], [-6.31, 1.61, 9.41], [-4.73, 3.91, 9.38], [-6.31, 0.0, 10.55], [-4.73, 0.63, 11.63], [-6.31, 2.89, 11.71], [-4.73, 2.25, 12.79], [-6.31, 1.62, 13.88], [-4.73, 3.87, 13.97], [-6.31, 0.0, 15.05], [-4.73, 0.63, 16.14], [-6.31, 2.88, 16.23], [-4.73, 2.25, 17.32], [-6.31, 1.62, 18.4], [-4.73, 3.87, 18.49], [-6.31, 0.0, 19.58], [-4.73, 0.63, 20.66], [-6.31, 2.88, 20.76], [-4.73, 2.25, 21.84], [-6.31, 1.62, 22.93], [-4.73, 3.87, 23.02], [-6.31, 0.01, 24.1], [-4.73, 0.66, 25.16], [-6.32, 2.89, 25.26], [-4.74, 2.27, 26.34], [-6.31, 1.7, 27.54], [-4.75, 3.91, 27.43], [-6.28, 4.44, 28.59], [-4.69, 0.38, 29.64], [-3.16, 2.66, 7.24], [-1.58, 2.21, 8.33], [-3.16, 1.61, 9.41], [-1.58, 3.91, 9.38], [-3.16, 0.0, 10.55], [-1.58, 0.63, 11.63], [-3.15, 2.89, 11.71], [-1.58, 2.25, 12.79], [-3.15, 1.62, 13.88], [-1.58, 3.87, 13.97], [-3.15, 0.0, 15.05], [-1.58, 0.63, 16.14], [-3.15, 2.88, 16.23], [-1.58, 2.25, 17.32], [-3.15, 1.62, 18.4], [-1.58, 3.87, 18.49], [-3.15, 0.0, 19.58], [-1.58, 0.63, 20.66], [-3.15, 2.88, 20.76], [-1.58, 2.25, 21.84], [-3.15, 1.62, 22.93], [-1.58, 3.87, 23.02], [-3.16, 0.01, 24.09], [-1.58, 0.66, 25.15], [-3.16, 2.89, 25.25], [-1.57, 2.27, 26.32], [-3.15, 1.69, 27.5], [-1.57, 3.89, 27.41], [-3.15, 4.45, 28.52], [-1.58, 0.33, 29.63], [-0.0, 2.66, 7.24], [-11.04, 2.21, 8.33], [-0.0, 1.61, 9.41], [-11.04, 3.91, 9.38], [-0.0, 0.0, 10.55], [-11.04, 0.63, 11.63], [-0.0, 2.89, 11.71], [-11.04, 2.25, 12.79], [0.0, 1.62, 13.88], [-11.04, 3.87, 13.97], [0.0, 0.0, 15.05], [-11.04, 0.63, 16.14], [0.0, 2.88, 16.23], [-11.04, 2.25, 17.32], [0.0, 1.62, 18.4], [-11.04, 3.87, 18.49], [0.0, 0.0, 19.58], [-11.04, 0.63, 20.66], [0.0, 2.88, 20.76], [-11.04, 2.25, 21.84], [0.0, 1.62, 22.93], [-11.04, 3.87, 23.02], [-12.62, 0.01, 24.09], [-11.04, 0.66, 25.16], [-12.61, 2.89, 25.25], [-11.02, 2.27, 26.34], [-12.61, 1.69, 27.5], [-11.01, 3.91, 27.43], [-0.0, 4.45, 28.52], [-11.08, 0.39, 29.64], [-5.36, 3.36, 48.76], [-6.62, 2.61, 48.76], [-6.63, 2.62, 45.39], [-5.37, 3.38, 45.39], [-5.37, 3.37, 41.99], [-6.63, 2.61, 41.99], [-6.63, 2.62, 38.74], [-5.37, 3.37, 38.74], [-5.36, 3.36, 35.34], [-6.62, 2.6, 35.33], [-6.62, 2.6, 31.84], [-5.36, 3.37, 32.01], [-7.88, 3.36, 48.76], [-9.14, 2.61, 48.76], [-9.16, 2.62, 45.39], [-7.9, 3.38, 45.39], [-7.89, 3.37, 41.99], [-9.16, 2.61, 41.99], [-9.16, 2.62, 38.74], [-7.89, 3.37, 38.74], [-7.89, 3.36, 35.31], [-9.15, 2.6, 35.33], [-9.14, 2.6, 31.84], [-7.88, 3.33, 31.72], [-6.62, 1.11, 48.76], [-7.88, 0.35, 48.76], [-7.89, 0.37, 45.39], [-6.63, 1.13, 45.39], [-6.63, 1.12, 41.99], [-7.89, 0.36, 41.99], [-7.89, 0.37, 38.74], [-6.63, 1.12, 38.74], [-6.62, 1.11, 35.32], [-7.89, 0.35, 35.32], [-7.88, 0.37, 31.4], [-6.6, 1.12, 31.81], [-10.4, 3.36, 48.76], [-11.67, 2.61, 48.76], [-11.68, 2.62, 45.39], [-10.42, 3.38, 45.39], [-10.42, 3.37, 41.99], [-11.68, 2.61, 41.99], [-11.68, 2.62, 38.74], [-10.42, 3.37, 38.74], [-10.41, 3.36, 35.34], [-11.67, 2.6, 35.38], [-11.66, 2.63, 32.13], [-10.4, 3.37, 32.01], [-9.14, 1.11, 48.76], [-10.41, 0.35, 48.76], [-10.42, 0.37, 45.39], [-9.16, 1.13, 45.39], [-9.16, 1.12, 41.99], [-10.42, 0.36, 41.99], [-10.42, 0.37, 38.74], [-9.16, 1.12, 38.74], [-9.15, 1.11, 35.32], [-10.41, 0.35, 35.36], [-10.4, 0.37, 31.96], [-9.17, 1.12, 31.81], [-0.31, 3.36, 48.76], [-1.57, 2.61, 48.76], [-1.59, 2.62, 45.39], [-0.33, 3.38, 45.39], [-0.32, 3.37, 41.99], [-1.59, 2.61, 41.99], [-1.59, 2.62, 38.74], [-0.32, 3.37, 38.74], [-0.31, 3.36, 35.39], [-1.58, 2.6, 35.41], [-1.57, 2.64, 32.24], [-0.31, 3.39, 32.21], [-11.67, 1.11, 48.76], [-0.31, 0.35, 48.76], [-0.32, 0.37, 45.39], [-11.68, 1.13, 45.39], [-11.68, 1.12, 41.99], [-0.32, 0.36, 41.99], [-0.32, 0.37, 38.74], [-11.68, 1.12, 38.74], [-11.67, 1.11, 35.37], [-0.32, 0.35, 35.4], [-0.31, 0.39, 32.22], [-11.67, 1.14, 32.18], [-2.83, 3.36, 48.76], [-4.1, 2.61, 48.76], [-4.11, 2.62, 45.39], [-2.85, 3.38, 45.39], [-2.85, 3.37, 41.99], [-4.11, 2.61, 41.99], [-4.11, 2.62, 38.74], [-2.85, 3.37, 38.74], [-2.84, 3.36, 35.39], [-4.1, 2.6, 35.38], [-4.1, 2.63, 32.13], [-2.84, 3.39, 32.21], [-1.57, 1.11, 48.76], [-2.83, 0.35, 48.76], [-2.85, 0.37, 45.39], [-1.59, 1.13, 45.39], [-1.59, 1.12, 41.99], [-2.85, 0.36, 41.99], [-2.85, 0.37, 38.74], [-1.59, 1.12, 38.74], [-1.58, 1.11, 35.39], [-2.84, 0.35, 35.4], [-2.84, 0.39, 32.22], [-1.58, 1.14, 32.29], [-4.1, 1.11, 48.76], [-5.36, 0.35, 48.76], [-5.37, 0.37, 45.39], [-4.11, 1.13, 45.39], [-4.11, 1.12, 41.99], [-5.37, 0.36, 41.99], [-5.37, 0.37, 38.74], [-4.11, 1.12, 38.74], [-4.1, 1.11, 35.37], [-5.36, 0.35, 35.35], [-5.36, 0.37, 31.97], [-4.1, 1.14, 32.18]], "relaxed_positions_A": [[-9.46, 2.66, 7.24], [-7.89, 2.21, 8.33], [-9.47, 1.61, 9.41], [-7.89, 3.91, 9.38], [-9.46, 0.0, 10.55], [-7.89, 0.63, 11.63], [-9.46, 2.89, 11.71], [-7.89, 2.25, 12.79], [-9.46, 1.62, 13.88], [-7.89, 3.87, 13.97], [-9.46, 0.0, 15.05], [-7.89, 0.63, 16.14], [-9.46, 2.88, 16.23], [-7.89, 2.25, 17.32], [-9.46, 1.62, 18.4], [-7.89, 3.87, 18.49], [-9.46, 0.0, 19.58], [-7.89, 0.63, 20.66], [-9.46, 2.88, 20.76], [-7.89, 2.25, 21.84], [-9.46, 1.62, 22.93], [-7.89, 3.87, 23.02], [-9.46, -0.0, 24.09], [-7.89, 0.64, 25.16], [-9.46, 2.89, 25.27], [-7.89, 2.26, 26.35], [-9.46, 1.65, 27.47], [-7.88, 3.88, 27.48], [-9.46, 4.44, 28.58], [-7.89, 0.32, 29.7], [-6.31, 2.66, 7.24], [-4.73, 2.21, 8.33], [-6.31, 1.61, 9.41], [-4.73, 3.91, 9.38], [-6.31, 0.0, 10.55], [-4.73, 0.63, 11.63], [-6.31, 2.89, 11.71], [-4.73, 2.25, 12.79], [-6.31, 1.62, 13.88], [-4.73, 3.87, 13.97], [-6.31, 0.0, 15.05], [-4.73, 0.63, 16.14], [-6.31, 2.88, 16.23], [-4.73, 2.25, 17.32], [-6.31, 1.62, 18.4], [-4.73, 3.87, 18.49], [-6.31, 0.0, 19.58], [-4.73, 0.63, 20.66], [-6.31, 2.88, 20.76], [-4.73, 2.25, 21.84], [-6.31, 1.62, 22.93], [-4.73, 3.87, 23.02], [-6.31, -0.0, 24.09], [-4.73, 0.65, 25.16], [-6.31, 2.89, 25.27], [-4.73, 2.26, 26.35], [-6.31, 1.65, 27.47], [-4.73, 3.88, 27.48], [-6.31, 4.44, 28.58], [-4.74, 0.31, 29.7], [-3.16, 2.66, 7.24], [-1.58, 2.21, 8.33], [-3.16, 1.61, 9.41], [-1.58, 3.91, 9.38], [-3.16, 0.0, 10.55], [-1.58, 0.63, 11.63], [-3.15, 2.89, 11.71], [-1.58, 2.25, 12.79], [-3.15, 1.62, 13.88], [-1.58, 3.87, 13.97], [-3.15, 0.0, 15.05], [-1.58, 0.63, 16.14], [-3.15, 2.88, 16.23], [-1.58, 2.25, 17.32], [-3.15, 1.62, 18.4], [-1.58, 3.87, 18.49], [-3.15, 0.0, 19.58], [-1.58, 0.63, 20.66], [-3.15, 2.88, 20.76], [-1.58, 2.25, 21.84], [-3.15, 1.62, 22.93], [-1.58, 3.87, 23.02], [-3.15, 0.0, 24.09], [-1.58, 0.64, 25.16], [-3.15, 2.9, 25.28], [-1.58, 2.26, 26.35], [-3.16, 1.65, 27.47], [-1.58, 3.88, 27.48], [-3.15, 4.44, 28.59], [-1.58, 0.3, 29.71], [-0.0, 2.66, 7.24], [-11.04, 2.21, 8.33], [-0.0, 1.61, 9.41], [-11.04, 3.91, 9.38], [-0.0, 0.0, 10.55], [-11.04, 0.63, 11.63], [-0.0, 2.89, 11.71], [-11.04, 2.25, 12.79], [0.0, 1.62, 13.88], [-11.04, 3.87, 13.97], [0.0, 0.0, 15.05], [-11.04, 0.63, 16.14], [0.0, 2.88, 16.23], [-11.04, 2.25, 17.32], [0.0, 1.62, 18.4], [-11.04, 3.87, 18.49], [0.0, 0.0, 19.58], [-11.04, 0.63, 20.66], [0.0, 2.88, 20.76], [-11.04, 2.25, 21.84], [0.0, 1.62, 22.93], [-11.04, 3.87, 23.02], [-12.62, 0.0, 24.09], [-11.04, 0.64, 25.16], [-12.62, 2.9, 25.27], [-11.04, 2.26, 26.35], [-12.62, 1.65, 27.47], [-11.04, 3.88, 27.48], [-0.0, 4.44, 28.59], [-11.03, 0.31, 29.7], [-5.34, 3.41, 48.92], [-6.6, 2.65, 48.93], [-6.62, 2.67, 45.56], [-5.35, 3.42, 45.55], [-5.35, 3.42, 42.16], [-6.61, 2.66, 42.16], [-6.61, 2.66, 38.91], [-5.35, 3.42, 38.91], [-5.35, 3.4, 35.68], [-6.62, 2.65, 35.67], [-6.61, 2.76, 32.41], [-5.35, 3.53, 32.43], [-7.86, 3.41, 48.92], [-9.13, 2.65, 48.93], [-9.14, 2.67, 45.56], [-7.88, 3.42, 45.55], [-7.88, 3.42, 42.16], [-9.14, 2.66, 42.16], [-9.14, 2.66, 38.91], [-7.88, 3.42, 38.91], [-7.88, 3.4, 35.67], [-9.14, 2.65, 35.67], [-9.14, 2.77, 32.41], [-7.88, 3.52, 32.41], [-6.6, 1.16, 48.92], [-7.86, 0.4, 48.93], [-7.88, 0.42, 45.56], [-6.62, 1.17, 45.55], [-6.61, 1.16, 42.16], [-7.88, 0.41, 42.16], [-7.88, 0.41, 38.91], [-6.61, 1.17, 38.91], [-6.61, 1.15, 35.67], [-7.88, 0.4, 35.67], [-7.88, 0.51, 32.38], [-6.62, 1.27, 32.41], [-10.39, 3.41, 48.92], [-11.65, 2.65, 48.93], [-11.66, 2.67, 45.56], [-10.4, 3.42, 45.55], [-10.4, 3.42, 42.16], [-11.66, 2.66, 42.16], [-11.66, 2.66, 38.91], [-10.4, 3.42, 38.91], [-10.4, 3.4, 35.68], [-11.66, 2.64, 35.68], [-11.67, 2.77, 32.45], [-10.4, 3.52, 32.43], [-9.13, 1.16, 48.92], [-10.39, 0.4, 48.93], [-10.4, 0.42, 45.56], [-9.14, 1.17, 45.55], [-9.14, 1.16, 42.16], [-10.4, 0.41, 42.16], [-10.4, 0.41, 38.91], [-9.14, 1.17, 38.91], [-9.14, 1.15, 35.67], [-10.4, 0.39, 35.68], [-10.4, 0.52, 32.42], [-9.14, 1.27, 32.41], [-0.29, 3.41, 48.92], [-1.56, 2.65, 48.93], [-1.57, 2.67, 45.56], [-0.31, 3.42, 45.55], [-0.31, 3.42, 42.16], [-1.57, 2.66, 42.16], [-1.57, 2.66, 38.91], [-0.31, 3.42, 38.91], [-0.31, 3.4, 35.69], [-1.57, 2.64, 35.69], [-1.57, 2.77, 32.46], [-0.31, 3.53, 32.46], [-11.65, 1.16, 48.92], [-0.29, 0.4, 48.93], [-0.31, 0.42, 45.56], [-11.66, 1.17, 45.55], [-11.66, 1.16, 42.16], [-0.31, 0.41, 42.16], [-0.31, 0.41, 38.91], [-11.66, 1.17, 38.91], [-11.66, 1.15, 35.68], [-0.3, 0.4, 35.69], [-0.31, 0.52, 32.47], [-11.66, 1.28, 32.47], [-2.82, 3.41, 48.92], [-4.08, 2.65, 48.93], [-4.09, 2.67, 45.56], [-2.83, 3.42, 45.55], [-2.83, 3.42, 42.16], [-4.09, 2.66, 42.16], [-4.09, 2.66, 38.91], [-2.83, 3.42, 38.91], [-2.83, 3.4, 35.69], [-4.09, 2.64, 35.68], [-4.09, 2.77, 32.45], [-2.83, 3.52, 32.46], [-1.56, 1.16, 48.92], [-2.82, 0.4, 48.93], [-2.83, 0.42, 45.56], [-1.57, 1.17, 45.55], [-1.57, 1.16, 42.16], [-2.83, 0.41, 42.16], [-2.83, 0.41, 38.91], [-1.57, 1.17, 38.91], [-1.57, 1.15, 35.69], [-2.83, 0.4, 35.69], [-2.83, 0.52, 32.47], [-1.57, 1.28, 32.49], [-4.08, 1.16, 48.92], [-5.34, 0.4, 48.93], [-5.35, 0.42, 45.56], [-4.09, 1.17, 45.55], [-4.09, 1.16, 42.16], [-5.35, 0.41, 42.16], [-5.35, 0.41, 38.91], [-4.09, 1.17, 38.91], [-4.1, 1.15, 35.68], [-5.36, 0.39, 35.68], [-5.35, 0.52, 32.42], [-4.09, 1.27, 32.46]], "largest_force_eV_per_A": 0.173}, "notes_on_the_results": {"warnings": ["Alone, the slab of PtO₂ has states deep in its gap, as a face that isn't fully reconstructed does. Its bare levels, the dipole and the work may therefore be far from a real surface's, and so may the line-up where the crystals hardly bond."]}, "run_times": ["structure search with the learned potential PET-MAD and D3 (240 atoms): 1,165 s on 16 vCPUs (AMD EPYC).", "r²SCAN+rVV10 potentials and edges of a bulk crystal in our DFT code, 2 runs (4 to 6 atoms): 3 to 5 s each on 16 vCPUs (AMD EPYC).", "HSE06 band edges of a bulk crystal in our DFT code, 2 runs (4 to 6 atoms): 4 to 6 s each on 16 vCPUs (AMD EPYC).", "r²SCAN+rVV10 relaxation of a slab in our DFT code, 4 runs (120 to 240 atoms): 43 to 3,739 s each on 16 vCPUs (AMD EPYC).", "r²SCAN+rVV10 single point of a slab in our DFT code, 3 runs (120 to 240 atoms): 29 to 535 s each on 16 vCPUs (AMD EPYC)."]}